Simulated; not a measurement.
{"property": "segregation of a dopant, solute or vacancy to a planar fault", "host": "AlN", "host_structure": "wurtzite", "fault": "prismatic stacking fault on (1 1 -2 0), with a shift of 1/2[1 -1 0 1]", "guest": "a vacancy of N, at a charge of +1", "series": ["Guests on sites of N at the prismatic stacking fault on (1 1 -2 0), with a shift of 1/2[1 -1 0 1] in wurtzite AlN"], "definition": "A segregation energy is that of the cell with the guest at a site, less that with it at the reference, 11.8 Å from the fault's middle. A negative one means that the fault binds the guest. The cell has a uniform background of opposite charge, and no free carriers. The record is for this charge alone, which needn't be the stable one.", "method": "r²SCAN, with plane waves and PAW, in a fixed periodic cell of 240 sites, in which the faults lie 23 Å apart and the guest 10.0 Å from its images. The learned potential PET-MAD, which knows no charge, relaxed 18 starts, with the guest or its neighbours pushed off each site. r²SCAN relaxed every atom, from each ideal site, shaken and without symmetry. The plane waves faded out smoothly about a cutoff of 510 eV, with Gaussian smearing of 0.01 eV, and energies are taken to zero width. The k-mesh was 2×2×1, shifted off Γ. The DFT code's search for lower electronic states ran on each final structure, and included magnetic ones. HSE06 and PBEsol repeated the main sites as single points on r²SCAN's structures, at 480 and 480 eV. The structures were scaled by 1.002 for PBEsol, which brings the pure host to that functional's own volume. There is no spin–orbit coupling, and no vibration or temperature. Neighbours are listed out to 2.30 Å, or to 1.22 times the nearest one's distance if that is more.", "known_errors": "No segregation energy has been checked against a measurement. Wider or longer cells moved ten guests' energies by 0.003 eV (3%) on average, and at most by 0.019. A search with about three times the starts, and harder shakes, changed one of 32 cases drawn at random by over 0.01 eV: an interstitial H, by 0.08. None of those guests had a lone pair.", "segregation_energy_on_the_site_nearest_the_fault's_middle_eV": {"r2SCAN": -0.497, "HSE06": -0.464, "PBEsol": -0.446}, "agreement": "The methods agree on the sign. They span 0.051, or 11% of their mean size.", "sites": [{"height_ang": -0.9, "segregation_energy_eV": {"r2SCAN": -0.497, "HSE06": -0.464, "PBEsol": -0.446}, "r2SCAN": {"without_the_guest": {"neighbours_ang": "1 Al at 1.845, 2 Al at 1.898, 1 Al at 1.947", "bader_charge_e": -2.49}, "neighbours_ang": "1 Al at 1.804, 1 Al at 1.946, 1 Al at 1.982, 1 Al at 2.090", "gap_on_a_mesh_that_misses_the_band_edges_eV": 3.39}}, {"height_ang": -2.43, "segregation_energy_eV": {"r2SCAN": -0.013, "HSE06": -0.001, "PBEsol": -0.025}, "r2SCAN": {"without_the_guest": {"neighbours_ang": "1 Al at 1.863, 1 Al at 1.879, 2 Al at 1.892", "bader_charge_e": -2.51}, "neighbours_ang": "1 Al at 1.862, 1 Al at 1.917, 1 Al at 1.958, 1 Al at 1.973", "gap_on_a_mesh_that_misses_the_band_edges_eV": 3.8}}, {"height_ang": -3.98, "segregation_energy_eV": {"r2SCAN": -0.013}, "r2SCAN": {"without_the_guest": {"neighbours_ang": "2 Al at 1.886, 2 Al at 1.898", "bader_charge_e": -2.5}, "neighbours_ang": "2 Al at 1.933, 1 Al at 1.972, 1 Al at 1.977", "gap_on_a_mesh_that_misses_the_band_edges_eV": 4.08}}, {"height_ang": -5.53, "segregation_energy_eV": {"r2SCAN": 0.003}, "r2SCAN": {"without_the_guest": {"neighbours_ang": "3 Al at 1.889, 1 Al at 1.900", "bader_charge_e": -2.5}, "neighbours_ang": "1 Al at 1.938, 2 Al at 1.946, 1 Al at 1.980", "gap_on_a_mesh_that_misses_the_band_edges_eV": 4.13}}, {"height_ang": -10.19, "segregation_energy_eV": {"r2SCAN": 0.0}, "r2SCAN": {"without_the_guest": {"neighbours_ang": "3 Al at 1.888, 1 Al at 1.900", "bader_charge_e": -2.5}, "neighbours_ang": "1 Al at 1.937, 2 Al at 1.944, 1 Al at 1.979", "gap_on_a_mesh_that_misses_the_band_edges_eV": 4.13}}, {"height_ang": 11.75, "role": "the reference", "stands_at_eV": 0.0, "r2SCAN": {"without_the_guest": {"neighbours_ang": "3 Al at 1.888, 1 Al at 1.900", "bader_charge_e": -2.5}, "neighbours_ang": "1 Al at 1.937, 2 Al at 1.945, 1 Al at 1.979", "gap_on_a_mesh_that_misses_the_band_edges_eV": 4.13}}], "clean_fault_r2SCAN": {"energy_mJ_per_m2": 1136, "expansion_along_the_normal_ang": 0.19, "volume_for_each_site_ang3": 10.49}, "perfect_crystal_r2SCAN": {"space_group": "P6_3mc (186)", "unstrained_cell_to_which_the_indices_refer": {"a_ang": 3.107, "b_ang": 3.107, "c_ang": 4.979, "alpha": 90.0, "beta": 90.0, "gamma": 120.0}, "bulk_modulus_at_fixed_shape_and_sites_GPa": 211, "unstrained_gap_eV": 4.91}, "structures_r2SCAN": {"about": "The atoms are those nearest the guest, in Å from it, with z along the fault's normal.", "cell_ang": [[9.958, 0.0, 0.0], [0.0, 10.763, 0.0], [-2.489, 0.0, 23.493]], "at_a_height_of_-0.9_ang": ["Al -0.587 0.817 -1.498", "Al -0.627 -0.056 1.841", "Al 1.981 -0.062 -0.010", "Al -0.661 -1.983 0.007", "N -0.009 -1.859 1.751", "N -0.006 2.600 -1.496", "N -2.476 0.807 -1.508", "N 2.477 0.826 -1.536", "N 2.465 0.017 1.796", "N -0.011 -0.073 -3.053", "N -2.499 0.008 1.791", "Al -3.105 -0.068 -0.003", "N 2.469 -1.907 -0.008", "N -0.011 -2.756 -1.523", "N -2.517 -1.931 0.003", "Al 1.900 -1.839 1.799", "N -0.012 0.834 3.329"], "at_the_reference": ["Al -0.608 -1.839 0.000", "Al -0.609 0.924 1.599", "Al -0.609 0.924 -1.599", "Al 1.979 0.001 0.000", "N 2.469 0.897 1.551", "N 2.469 0.897 -1.551", "N 2.469 -1.791 0.000", "N -2.487 -1.783 0.000", "N -2.487 0.894 1.544", "N -2.486 0.894 -1.544", "Al -3.094 0.002 0.000", "N -0.003 -2.678 1.551", "N -0.002 -0.003 3.095", "N -0.002 -0.003 -3.095", "N -0.003 -2.678 -1.551", "N -0.003 2.687 1.544", "N -0.003 2.687 -1.544"]}, "run_times": ["r²SCAN relaxation of the perfect crystal, in the DFT code (4 atoms): 10 s on 8 vCPUs (AMD EPYC).", "a search of a boundary's structures on the learned potential PET-MAD (60 atoms): 63 s on 16 vCPUs (AMD EPYC).", "r²SCAN relaxation of a fault, with single points of it and of the perfect crystal, in the DFT code (60 atoms): 410 s on 16 vCPUs (AMD EPYC).", "a search of a guest's sites and forms on the learned potential PET-MAD (240 atoms): 95 s on 16 vCPUs (Intel Xeon).", "r²SCAN runs of the wide cell without a guest, in the DFT code, 2 runs (240 atoms): 21 to 88 s each on 16 vCPUs (AMD EPYC).", "r²SCAN relaxation and single point of a guest at one site, in the DFT code, 6 runs (239 atoms): 152 to 528 s each on 16 vCPUs (AMD EPYC, Intel Xeon).", "HSE06 single points on r²SCAN's structures, in the DFT code (239 atoms): 45 s on one H100.", "PBEsol search for the perfect crystal's volume, in the DFT code (4 atoms): 4 s on 8 vCPUs (AMD EPYC).", "PBEsol single points on r²SCAN's structures, in the DFT code, 3 runs (239 atoms): 129 to 148 s each on 16 vCPUs (Intel Xeon, Intel Xeon 6975P-C)."]}